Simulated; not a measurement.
{"subject": "Diffusion of Cu in place of Ti, with one Ti vacancy, along the Σ3 (112)[1-10] symmetric tilt boundary of TiN (rock salt)", "series": ["Vacancies, alone or with a guest, diffusing along the Σ3 (112)[1-10] symmetric tilt boundary of TiN (rock salt), in which the moving element changes", "Diffusion of Cu in place of Ti, with one Ti vacancy, along grain boundaries of TiN (rock salt), in which the boundary changes"], "method": "Plane-wave PAW r²SCAN, at a cutoff of 510 eV, with no spin–orbit coupling, zero-point energy, tunnelling or entropy. The periodic cell has 240 sites and one defect, 9.5 Å from its images. Its size is fixed, as are the atoms at its second boundary, 13.4 Å away. The perfect crystal's cell has 128 sites, and meshes that are about as dense. The perfect crystal's lowest form was also relaxed in r²SCAN in a cell of 432 sites. That changes its lowest energy by -0.10 eV in r²SCAN, and the segregation energies count from there. PBEsol and RPBE take r²SCAN's change. The perfect crystal's barriers are still the smaller cell's. A learned potential proposed the defect's forms and the hops between them, some of several atoms at once, within about 4.5 Å of the boundary. An optimiser of ours then relaxed on r²SCAN's forces the forms that might be lowest, and the forms and saddles of the lowest routes, aiming at 0.03 eV/Å, on 4 k-points and with a Gaussian smearing of 0.25 eV. Those runs had no spin. It passed by those of the host's hops that the potential, corrected by the case's DFT results, put about 0.3 eV or more under their route's top. Hops in which atoms pass from site to site in a ring round the cell were left out. Each relaxed hop was traced from end to end, in steps that move no atom by more than about 1 Å, so a short one may have no points but its ends and its top. No frequencies were calculated. Each energy is a single point on 24 k-points, with a search for lower electronic states, extrapolated from a smearing of 0.15 eV. There the program solves a few k-points and interpolates to the rest, and the search's trials take a coarser mesh. The other methods are such single points on r²SCAN's deciding structures, on 24 k-points, scaled to their own volume of TiN: PBEsol (480 eV, lengths × 0.9931) and RPBE (480 eV, lengths × 1.01). Lengths, charges and moments are r²SCAN's. A route is a chain of hops that carries Cu on without end, at least partly along the named direction, and its migration barrier is its highest point over that defect's lowest form. A guest and its vacancy or extra atom travel together, within about half the cell's width, so routes on which they part are left out. Of the host's atoms only Ti was sent from site to site, so forms and routes with antisites weren't sought, though any that turned up count. They could raise or lower the barrier. Each migration barrier counts from the lowest state in its own cell, so where the boundary binds the mover it can have a higher one than the crystal and still carry more.", "known_errors": "In random cases without a gap, a second search, twice as hard and on another potential, changed the easiest direction's value by 0.03 eV on average (2% of the mean value), and by over 0.1 eV in 4 of 32, and the other direction's by 0.02 eV on average (1% of the mean value), and by over 0.1 eV in 3 of 32. In tests, mostly of metals' grain boundaries, a new search in a cell of about twice the area changed the easiest direction's value by 0.15 eV on average (8% of the mean value), and by over 0.1 eV in 7 of 12, and the other direction's by 0.13 eV on average (6% of the mean value), and by over 0.1 eV in 3 of 11. One ordered boundary or interface at 0 K isn't a real one, which is more disordered and has many routes. ", "lab_check": "Too few measurements could be compared to pass or fail our migration barriers in conducting compounds. The mean error of r²SCAN was 1.56 eV for 3 loosely measured activation energies of guests in films of TiN (205% of their size, with all of ours too high). Such measurements disagree widely, and a film may have open gaps between its grains.", "clean_boundary": {"method": "r²SCAN", "crystal": "rock salt", "sigma": 3, "disorientation_deg": 60.0, "energy_J_m2": 2.389, "excess_volume_A": 0.42, "roomiest_hole_radius_A": 1.92, "roomiest_hole_radius_in_the_bulk_A": 1.83, "repeat_in_coincidence_cells": 1, "found_by": "A search of 555 trials on interatomic potentials, ranked by the learned PET-MAD, varied the grains' slide, the boundary's number of atoms and its repeat, at the crystal's composition. r²SCAN relaxed the lowest candidates, and this is the lowest of those that ended soundly, or the simplest that ties with it."}, "in_the_perfect_crystal": [{"defect": "Cu in place of Ti, with one Ti vacancy", "searched": {"PET-MAD": {"starts": 20, "forms": 4, "paths": 11}, "r²SCAN": {"forms": 4, "paths": 2}}, "forms": [{"form": "A", "Cu": {"neighbours_A": {"N": [2.11, 2.13, 2.17, 2.18, 2.25, 2.27]}, "next_atom_beyond_those_A": 2.9, "Voronoi_volume_A3": 10.3, "from_the_nearest_Ti_site_A": 0.1, "Bader_charge_e": 0.77}, "emptiest_Ti_site_before_it_was_emptied": {"neighbours_A": {"N": [2.12, 2.12, 2.12, 2.12, 2.12, 2.12]}, "next_atom_beyond_those_A": 2.99, "Voronoi_volume_A3": 9.5}, "nearest_atom_to_that_site_now_A": 2.18, "Cu_to_that_A": 5.88, "over_the_lowest_form_eV": {"r²SCAN": 0.0}}, {"form": "B", "Cu": {"neighbours_A": {"N": [2.11, 2.14, 2.18, 2.19, 2.23, 2.26]}, "next_atom_beyond_those_A": 2.91, "Voronoi_volume_A3": 10.3, "from_the_nearest_Ti_site_A": 0.09, "Bader_charge_e": 0.77}, "emptiest_Ti_site_before_it_was_emptied": {"neighbours_A": {"N": [2.12, 2.12, 2.12, 2.12, 2.12, 2.12]}, "next_atom_beyond_those_A": 2.99, "Voronoi_volume_A3": 9.5}, "nearest_atom_to_that_site_now_A": 2.18, "Cu_to_that_A": 5.11, "over_the_lowest_form_eV": {"r²SCAN": 0.0}}, {"form": "C", "Cu": {"neighbours_A": {"N": [1.91, 1.91, 2.23, 2.23]}, "next_atom_beyond_those_A": 2.64, "Voronoi_volume_A3": 10.6, "from_the_nearest_Ti_site_A": 0.59, "Bader_charge_e": 0.75}, "emptiest_Ti_site_before_it_was_emptied": {"neighbours_A": {"N": [2.12, 2.12, 2.12, 2.12, 2.12, 2.12]}, "next_atom_beyond_those_A": 2.99, "Voronoi_volume_A3": 9.5}, "nearest_atom_to_that_site_now_A": 2.17, "Cu_to_that_A": 2.4, "over_the_lowest_form_eV": {"r²SCAN": 0.03}}], "main_hops": [{"hop": 1, "between_forms": ["C", "C"], "atoms_that_move_A": [["Cu", 1.81]], "Cu_at_the_top": {"neighbours_A": {"N": [1.77, 1.77]}, "next_atom_beyond_those_A": 2.58, "Voronoi_volume_A3": 11.4, "Bader_charge_e": 0.62}, "top_over_its_two_ends_eV": {"r²SCAN": [0.23, 0.23]}, "top_over_the_lowest_form_eV": {"r²SCAN": 0.25}}, {"hop": 2, "between_forms": ["C", "C"], "atoms_that_move_A": [["Ti", 2.86]], "Ti_at_the_top": {"neighbours_A": {"N": [1.84, 1.9, 1.97, 2.19]}, "next_atom_beyond_those_A": 2.47, "Voronoi_volume_A3": 10.7, "Bader_charge_e": 1.91}, "top_over_its_two_ends_eV": {"r²SCAN": [2.88, 2.88]}, "top_over_the_lowest_form_eV": {"r²SCAN": 2.91}}], "lowest_route_in_any_direction": {"hops_in_a_repeat": 4, "repeat_A": 3.0, "highest_hop": 2, "migration_barrier_eV": {"r²SCAN": 2.91, "PBEsol": 3.0, "RPBE": 2.62}}}], "at_the_boundary": [{"defect": "Cu in place of Ti, with one Ti vacancy", "searched": {"PET-MAD": {"starts": 131, "forms": 144, "paths": 1224}, "r²SCAN": {"forms": 34, "paths": 30, "further_tops_looked_at": 28}}, "forms": [{"form": "A", "Cu": {"height_A": 0.0, "neighbours_A": {"N": [1.85, 1.85]}, "next_atom_beyond_those_A": 2.77, "Voronoi_volume_A3": 14.2, "from_the_nearest_Ti_site_A": 1.48, "Bader_charge_e": 0.58}, "emptiest_Ti_site_before_it_was_emptied": {"height_A": 1.25, "neighbours_A": {"N": [2.0, 2.05, 2.05, 2.2, 2.2], "Ti": [2.5]}, "next_atom_beyond_those_A": 2.86, "Voronoi_volume_A3": 10.4}, "nearest_atom_to_that_site_now_A": 1.48, "Cu_to_that_A": 1.48, "over_the_lowest_form_eV": {"r²SCAN": 0.0}}, {"form": "B", "Cu": {"height_A": 0.0, "neighbours_A": {"N": [1.85, 1.85]}, "next_atom_beyond_those_A": 2.76, "Voronoi_volume_A3": 14.2, "from_the_nearest_Ti_site_A": 1.48, "Bader_charge_e": 0.58}, "emptiest_Ti_site_before_it_was_emptied": {"height_A": 1.25, "neighbours_A": {"N": [2.0, 2.05, 2.05, 2.2, 2.2], "Ti": [2.5]}, "next_atom_beyond_those_A": 2.86, "Voronoi_volume_A3": 10.4}, "nearest_atom_to_that_site_now_A": 1.48, "Cu_to_that_A": 1.48, "over_the_lowest_form_eV": {"r²SCAN": 0.0}}, {"form": "C", "Cu": {"height_A": 0.97, "neighbours_A": {"N": [1.77, 1.81]}, "next_atom_beyond_those_A": 2.57, "Voronoi_volume_A3": 12.3, "from_the_nearest_Ti_site_A": 1.52, "Bader_charge_e": 0.35}, "emptiest_Ti_site_before_it_was_emptied": {"height_A": 1.25, "neighbours_A": {"N": [2.0, 2.05, 2.05, 2.2, 2.2], "Ti": [2.5]}, "next_atom_beyond_those_A": 2.86, "Voronoi_volume_A3": 10.4}, "nearest_atom_to_that_site_now_A": 1.53, "Cu_to_that_A": 1.53, "over_the_lowest_form_eV": {"r²SCAN": 0.19}}, {"form": "D", "Cu": {"height_A": 1.33, "neighbours_A": {"N": [1.95, 2.01, 2.09]}, "next_atom_beyond_those_A": 2.49, "Voronoi_volume_A3": 11.2, "from_the_nearest_Ti_site_A": 0.29, "Bader_charge_e": 0.39}, "emptiest_Ti_site_before_it_was_emptied": {"height_A": 1.25, "neighbours_A": {"N": [2.0, 2.05, 2.05, 2.2, 2.2], "Ti": [2.5]}, "next_atom_beyond_those_A": 2.86, "Voronoi_volume_A3": 10.4}, "nearest_atom_to_that_site_now_A": 1.96, "Cu_to_that_A": 2.99, "over_the_lowest_form_eV": {"r²SCAN": 0.28}}, {"form": "E", "Cu": {"height_A": 1.01, "neighbours_A": {"N": [1.92, 2.05, 2.07]}, "next_atom_beyond_those_A": 2.55, "Voronoi_volume_A3": 11.6, "from_the_nearest_Ti_site_A": 0.81, "Bader_charge_e": 0.67}, "emptiest_Ti_site_before_it_was_emptied": {"height_A": 1.25, "neighbours_A": {"N": [2.0, 2.05, 2.05, 2.2, 2.2], "Ti": [2.5]}, "next_atom_beyond_those_A": 2.86, "Voronoi_volume_A3": 10.4}, "nearest_atom_to_that_site_now_A": 2.02, "Cu_to_that_A": 5.08, "over_the_lowest_form_eV": {"r²SCAN": 0.7}}, {"form": "F", "Cu": {"height_A": 1.3, "neighbours_A": {"N": [2.04, 2.06, 2.08, 2.25, 2.43], "Ti": [2.5]}, "next_atom_beyond_those_A": 2.71, "Voronoi_volume_A3": 11.3, "from_the_nearest_Ti_site_A": 0.12, "Bader_charge_e": 0.58}, "emptiest_Ti_site_before_it_was_emptied": {"height_A": 0.0, "neighbours_A": {"N": [2.17, 2.17, 2.17, 2.17, 2.34, 2.34]}, "next_atom_beyond_those_A": 2.91, "Voronoi_volume_A3": 11.7}, "nearest_atom_to_that_site_now_A": 2.26, "Cu_to_that_A": 3.18, "over_the_lowest_form_eV": {"r²SCAN": 1.73}}, {"form": "G", "Cu": {"height_A": 1.09, "neighbours_A": {"N": [1.92, 1.92]}, "next_atom_beyond_those_A": 2.44, "Voronoi_volume_A3": 11.0, "from_the_nearest_Ti_site_A": 0.71, "Bader_charge_e": 0.1}, "emptiest_Ti_site_before_it_was_emptied": {"height_A": 1.82, "neighbours_A": {"N": [2.04, 2.04, 2.14, 2.14, 2.2, 2.32]}, "next_atom_beyond_those_A": 2.91, "Voronoi_volume_A3": 10.0}, "nearest_atom_to_that_site_now_A": 1.83, "Cu_to_that_A": 3.56, "host_atoms_well_off_their_sites": 1, "over_the_lowest_form_eV": {"r²SCAN": 1.97}}, {"form": "H", "Cu": {"height_A": 1.05, "neighbours_A": {"N": [1.95, 2.01, 2.09]}, "next_atom_beyond_those_A": 2.52, "Voronoi_volume_A3": 11.7, "from_the_nearest_Ti_site_A": 0.78, "Bader_charge_e": 0.65}, "emptiest_Ti_site_before_it_was_emptied": {"height_A": 2.79, "neighbours_A": {"N": [1.99, 2.09, 2.09, 2.12, 2.12, 2.14]}, "next_atom_beyond_those_A": 2.86, "Voronoi_volume_A3": 9.2}, "nearest_atom_to_that_site_now_A": 1.97, "Cu_to_that_A": 3.33, "over_the_lowest_form_eV": {"r²SCAN": 2.5}}], "main_hops": [{"hop": 1, "between_forms": ["D", "C"], "atoms_that_move_A": [["Cu", 1.54]], "Cu_at_the_top": {"height_A": 1.15, "neighbours_A": {"N": [1.86, 2.01, 2.13]}, "next_atom_beyond_those_A": 2.42, "Voronoi_volume_A3": 11.5, "Bader_charge_e": 0.43}, "top_over_its_two_ends_eV": {"r²SCAN": [0.15, 0.25]}, "top_over_the_lowest_form_eV": {"r²SCAN": 0.43}}, {"hop": 2, "between_forms": ["G", "D"], "atoms_that_move_A": [["Ti", 2.6], ["Ti", 1.72]], "Ti_at_the_top": {"height_A": 1.27, "neighbours_A": {"N": [1.95, 2.02, 2.1, 2.19, 2.24]}, "next_atom_beyond_those_A": 2.54, "Voronoi_volume_A3": 10.6, "Bader_charge_e": 1.74}, "top_over_its_two_ends_eV": {"r²SCAN": [0.94, 2.63]}, "top_over_the_lowest_form_eV": {"r²SCAN": 2.91}}, {"hop": 3, "between_forms": ["B", "F"], "atoms_that_move_A": [["Ti", 3.3], ["Cu", 1.57]], "Cu_at_the_top": {"height_A": 1.37, "neighbours_A": {"N": [1.95, 1.97, 2.01]}, "next_atom_beyond_those_A": 2.32, "Voronoi_volume_A3": 10.2, "Bader_charge_e": 0.51}, "top_over_its_two_ends_eV": {"r²SCAN": [3.9, 2.18]}, "top_over_the_lowest_form_eV": {"r²SCAN": 3.91}}, {"hop": 4, "between_forms": ["E", "H"], "atoms_that_move_A": [["Ti", 2.65]], "Ti_at_the_top": {"height_A": 1.54, "neighbours_A": {"N": [1.86, 1.86, 2.11]}, "next_atom_beyond_those_A": 2.53, "Voronoi_volume_A3": 11.6, "Bader_charge_e": 1.44}, "top_over_its_two_ends_eV": {"r²SCAN": [3.38, 1.58]}, "top_over_the_lowest_form_eV": {"r²SCAN": 4.08}}], "lowest_route_along_[1-10]": {"hops_in_a_repeat": 4, "repeat_A": {"[1-10]": 2.99, "[11-1]": 0.0}, "highest_hop": 2, "migration_barrier_eV": {"r²SCAN": 2.91, "PBEsol": 2.93, "RPBE": 2.58}}, "lowest_route_along_[11-1]": {"hops_in_a_repeat": 18, "repeat_A": {"[1-10]": 0.0, "[11-1]": 7.33}, "highest_hop": 4, "migration_barrier_eV": {"r²SCAN": 4.08, "PBEsol": 4.27, "RPBE": 3.68}}}], "result": {"in the perfect crystal": {"migration_barrier_eV": {"r²SCAN": 2.91, "PBEsol": 3.0, "RPBE": 2.62}}, "along [1-10]": {"migration_barrier_eV": {"r²SCAN": 2.91, "PBEsol": 2.93, "RPBE": 2.58}}, "along [11-1]": {"migration_barrier_eV": {"r²SCAN": 4.08, "PBEsol": 4.27, "RPBE": 3.68}}, "segregation_energy_eV_negative_if_bound": {"r²SCAN": -1.74, "PBEsol": -1.8, "RPBE": -1.68}, "easiest_top_over_the_lowest_state_in_the_perfect_crystal_eV": {"r²SCAN": 1.18, "PBEsol": 1.13, "RPBE": 0.9}, "easiest_direction_less_the_perfect_crystal_eV": {"r²SCAN": 0.01, "PBEsol": -0.07, "RPBE": -0.04}, "agreement": "In PBEsol the migration barrier is lower along the boundary. In r²SCAN and RPBE the difference is within 0.05 eV of zero. They span 0.08 eV, or 114% of the largest.", "with_the_segregation_energy_counted": {"about": "That difference plus the segregation energy is the change in the activation energy of the flux that this defect carries, while it's dilute and in equilibrium with the perfect crystal. A strongly bound one soon fills its sites, and then gains less. Another defect may carry more.", "easiest_direction_less_the_perfect_crystal_eV": {"r²SCAN": -1.73, "PBEsol": -1.87, "RPBE": -1.72}, "agreement": "The methods agree on the sign. In r²SCAN, PBEsol and RPBE that flux has a lower activation energy along the boundary. They span 0.15 eV, or 8% of the largest."}, "log10_rates": {"about": "The common logarithm of (kT/h) exp(−E/kT), per second, with that migration barrier as E. The prefactor is assumed, and entropies and correlation are left out, so it may be off by a few powers of ten. It's for a defect that is already there.", "at_100_C": {"easiest direction": {"r²SCAN": -26.4, "PBEsol": -26.7, "RPBE": -22.0, "spread": 4.7}, "perfect crystal": {"r²SCAN": -26.4, "PBEsol": -27.6, "RPBE": -22.5, "spread": 5.1}}, "at_400_C": {"easiest direction": {"r²SCAN": -8.6, "PBEsol": -8.8, "RPBE": -6.2, "spread": 2.6}, "perfect crystal": {"r²SCAN": -8.6, "PBEsol": -9.3, "RPBE": -6.5, "spread": 2.8}}}}, "structures": {"of": "Cu in place of Ti, with one Ti vacancy, at the boundary, relaxed in r²SCAN", "cell_A": [[5.9852, 7.3304, 0.0], [-5.9852, 7.3304, 0.0], [0.0, 0.0, 26.7566]], "boundary_at_z_A": 13.38, "symbols": "N N N N N N N N N N N N N N N N N N N N Ti Ti Ti Ti Ti Ti Ti Ti Ti Ti Ti Ti Ti Ti Ti Ti Ti Ti Ti Ti N N N N N N N N N N N N N N N N N N N N N N N N N N N N N N N N N N N N N N N N N N N N N N N N N N N N N N N N N N N N N N N N N N N N N N N N N N N N N N N N N N N N N N N N N N N N N N N N N N N N Ti Ti Ti Ti Ti Ti Ti Ti Ti Ti Ti Ti Ti Ti Ti Ti Ti Ti Ti Ti Ti Ti Ti Ti Ti Ti Ti Ti Ti Ti Ti Ti Ti Ti Ti Ti Ti Ti Ti Ti Ti Ti Ti Ti Ti Ti Ti Ti Ti Ti Ti Ti Ti Ti Ti Ti Ti Ti Ti Ti Ti Ti Ti Ti Ti Ti Ti Ti Ti Ti Ti Ti Ti Ti Ti Ti Ti Ti Ti Ti Ti Ti Ti Ti Ti Ti Ti Ti Ti Ti Ti Ti Ti Ti Ti Ti Ti Ti Cu", "lowest_form_A": [[-2.24, 7.58, 0.0], [-0.75, 12.22, 1.2], [-2.24, 9.83, 1.9], [-2.24, 9.83, 24.85], [-0.75, 12.22, 25.56], [0.75, 0.25, 0.0], [2.24, 4.88, 1.2], [0.75, 2.5, 1.9], [0.75, 2.5, 24.85], [2.24, 4.88, 25.56], [0.75, 7.58, 0.0], [2.24, 12.22, 1.2], [0.75, 9.83, 1.9], [0.75, 9.83, 24.85], [2.24, 12.22, 25.56], [3.74, 7.58, 0.0], [5.24, 12.22, 1.2], [3.74, 9.83, 1.9], [3.74, 9.83, 24.85], [5.24, 12.22, 25.56], [-2.24, 11.2, 0.0], [-0.75, 8.59, 1.25], [-2.24, 13.46, 1.82], [-2.24, 13.46, 24.94], [-0.75, 8.59, 25.5], [0.75, 3.87, 0.0], [2.24, 1.26, 1.25], [0.75, 6.13, 1.82], [0.75, 6.13, 24.94], [2.24, 1.26, 25.5], [0.75, 11.2, 0.0], [2.24, 8.59, 1.25], [0.75, 13.46, 1.82], [0.75, 13.46, 24.94], [2.24, 8.59, 25.5], [3.74, 11.2, 0.0], [5.24, 8.59, 1.25], [3.74, 13.46, 1.82], [3.74, 13.46, 24.94], [5.24, 8.59, 25.5], [-0.75, 14.65, 2.8], [-2.24, 12.24, 3.66], [-0.75, 9.78, 4.56], [-2.24, 14.66, 5.41], [-0.75, 12.23, 6.26], [-2.24, 9.77, 7.16], [-0.75, 7.34, 7.99], [-2.24, 12.2, 8.89], [-0.75, 9.76, 9.75], [-2.24, 7.34, 10.59], [-0.69, 12.13, 11.5], [-2.24, 9.79, 12.19], [-0.44, 14.61, 13.38], [-2.24, 9.79, 14.56], [-0.69, 12.13, 15.25], [-2.25, 7.34, 16.17], [-0.75, 9.76, 17.0], [-2.24, 12.2, 17.87], [-0.74, 7.33, 18.77], [-2.24, 9.77, 19.6], [-0.75, 12.23, 20.49], [-2.24, 14.66, 21.34], [-0.75, 9.78, 22.2], [-2.24, 12.24, 23.1], [-0.75, 14.65, 23.96], [2.24, 7.32, 2.8], [0.75, 4.91, 3.66], [2.24, 2.45, 4.56], [0.75, 7.33, 5.41], [2.25, 4.9, 6.26], [0.75, 2.44, 7.15], [2.24, 0.0, 7.99], [0.76, 4.89, 8.85], [2.24, 2.43, 9.75], [0.74, 0.01, 10.6], [2.18, 4.8, 11.5], [0.74, 2.44, 12.18], [1.94, 7.28, 13.38], [0.74, 2.44, 14.58], [2.18, 4.8, 15.25], [0.74, 0.0, 16.16], [2.24, 2.43, 17.0], [0.76, 4.89, 17.91], [2.24, 0.0, 18.77], [0.75, 2.44, 19.61], [2.25, 4.9, 20.49], [0.75, 7.33, 21.34], [2.24, 2.45, 22.2], [0.75, 4.91, 23.1], [2.24, 7.32, 23.95], [2.24, 14.65, 2.8], [0.75, 12.24, 3.66], [2.24, 9.78, 4.55], [0.75, 14.66, 5.41], [2.24, 12.23, 6.24], [0.75, 9.77, 7.15], [2.25, 7.32, 8.0], [0.74, 12.22, 8.85], [2.25, 9.74, 9.72], [0.75, 7.34, 10.6], [2.25, 12.15, 11.47], [0.76, 9.77, 12.18], [2.3, 14.38, 13.38], [0.76, 9.77, 14.58], [2.25, 12.15, 15.28], [0.75, 7.34, 16.16], [2.25, 9.74, 17.04], [0.74, 12.22, 17.91], [2.25, 7.32, 18.75], [0.75, 9.77, 19.61], [2.24, 12.23, 20.52], [0.75, 14.66, 21.34], [2.24, 9.78, 22.2], [0.75, 12.24, 23.1], [2.24, 14.65, 23.96], [5.24, 14.65, 2.8], [3.74, 12.24, 3.66], [5.24, 9.78, 4.55], [3.74, 14.66, 5.41], [5.24, 12.23, 6.24], [3.74, 9.77, 7.13], [5.23, 7.32, 8.0], [3.74, 12.21, 8.83], [5.23, 9.74, 9.72], [3.74, 7.36, 10.57], [5.22, 12.15, 11.47], [3.74, 9.76, 12.17], [5.18, 14.38, 13.38], [3.74, 9.76, 14.58], [5.22, 12.15, 15.28], [3.74, 7.36, 16.19], [5.23, 9.74, 17.04], [3.74, 12.21, 17.93], [5.23, 7.32, 18.75], [3.74, 9.77, 19.63], [5.24, 12.23, 20.52], [3.74, 14.66, 21.35], [5.24, 9.78, 22.2], [3.74, 12.24, 23.1], [5.24, 14.65, 23.96], [-0.75, 11.01, 2.79], [-2.24, 8.56, 3.71], [-0.75, 13.47, 4.5], [-2.24, 11.0, 5.43], [-0.74, 8.57, 6.28], [-2.25, 13.43, 7.16], [-0.75, 11.0, 8.01], [-2.24, 8.54, 8.9], [-0.8, 13.44, 9.77], [-2.25, 11.1, 10.72], [-0.76, 8.55, 11.55], [-0.67, 10.8, 13.38], [-0.76, 8.55, 15.21], [-2.25, 11.1, 16.03], [-0.8, 13.44, 16.99], [-2.25, 8.54, 17.85], [-0.75, 11.0, 18.74], [-2.25, 13.43, 19.59], [-0.74, 8.57, 20.48], [-2.24, 11.0, 21.32], [-0.75, 13.47, 22.26], [-2.24, 8.56, 23.05], [-0.75, 11.0, 23.97], [2.24, 3.68, 2.79], [0.75, 1.23, 3.7], [2.25, 6.14, 4.5], [0.76, 3.67, 5.42], [2.24, 1.24, 6.28], [0.74, 6.09, 7.13], [2.25, 3.67, 8.01], [0.72, 1.18, 8.9], [2.29, 6.12, 9.77], [0.7, 3.62, 10.57], [2.25, 1.22, 11.55], [0.75, 6.04, 12.13], [2.16, 3.47, 13.38], [0.75, 6.04, 14.63], [2.25, 1.22, 15.2], [0.7, 3.62, 16.18], [2.29, 6.11, 16.99], [0.73, 1.18, 17.86], [2.25, 3.67, 18.74], [0.74, 6.09, 19.62], [2.24, 1.24, 20.48], [0.76, 3.67, 21.34], [2.25, 6.13, 22.26], [0.75, 1.23, 23.06], [2.24, 3.68, 23.97], [2.25, 11.0, 2.78], [0.75, 8.56, 3.7], [2.24, 13.46, 4.49], [0.74, 11.0, 5.42], [2.24, 8.56, 6.26], [0.75, 13.42, 7.13], [2.24, 11.0, 7.96], [0.77, 8.51, 8.9], [2.23, 13.43, 9.68], [0.8, 10.95, 10.57], [2.25, 8.43, 11.65], [0.74, 13.37, 12.13], [2.26, 10.78, 13.38], [0.74, 13.37, 14.63], [2.25, 8.43, 15.11], [0.79, 10.95, 16.18], [2.23, 13.42, 17.07], [0.77, 8.51, 17.86], [2.24, 11.0, 18.8], [0.75, 13.42, 19.62], [2.24, 8.55, 20.49], [0.74, 11.0, 21.34], [2.24, 13.46, 22.26], [0.75, 8.56, 23.06], [2.25, 11.0, 23.97], [5.24, 11.0, 2.79], [3.74, 8.56, 3.69], [5.24, 13.46, 4.49], [3.74, 10.99, 5.44], [5.24, 8.56, 6.26], [3.74, 13.44, 7.13], [5.24, 11.0, 7.96], [3.74, 8.6, 8.86], [5.25, 13.43, 9.68], [3.74, 10.97, 10.6], [5.23, 8.43, 11.65], [3.74, 13.41, 12.13], [5.22, 10.78, 13.38], [3.74, 13.41, 14.63], [5.23, 8.43, 15.11], [3.74, 10.97, 16.15], [5.25, 13.42, 17.07], [3.74, 8.6, 17.9], [5.24, 11.0, 18.8], [3.74, 13.44, 19.63], [5.24, 8.56, 20.49], [3.74, 10.99, 21.32], [5.24, 13.46, 22.26], [3.74, 8.56, 23.07], [5.24, 11.0, 23.97], [-2.25, 14.2, 13.38]], "top_of_the_easiest_route_A": [[-2.24, 7.58, 0.0], [-0.75, 12.22, 1.2], [-2.24, 9.83, 1.9], [-2.24, 9.83, 24.85], [-0.75, 12.22, 25.56], [0.75, 0.25, 0.0], [2.24, 4.88, 1.2], [0.75, 2.5, 1.9], [0.75, 2.5, 24.85], [2.24, 4.88, 25.56], [0.75, 7.58, 0.0], [2.24, 12.22, 1.2], [0.75, 9.83, 1.9], [0.75, 9.83, 24.85], [2.24, 12.22, 25.56], [3.74, 7.58, 0.0], [5.24, 12.22, 1.2], [3.74, 9.83, 1.9], [3.74, 9.83, 24.85], [5.24, 12.22, 25.56], [-2.24, 11.2, 0.0], [-0.75, 8.59, 1.25], [-2.24, 13.46, 1.82], [-2.24, 13.46, 24.94], [-0.75, 8.59, 25.5], [0.75, 3.87, 0.0], [2.24, 1.26, 1.25], [0.75, 6.13, 1.82], [0.75, 6.13, 24.94], [2.24, 1.26, 25.5], [0.75, 11.2, 0.0], [2.24, 8.59, 1.25], [0.75, 13.46, 1.82], [0.75, 13.46, 24.94], [2.24, 8.59, 25.5], [3.74, 11.2, 0.0], [5.24, 8.59, 1.25], [3.74, 13.46, 1.82], [3.74, 13.46, 24.94], [5.24, 8.59, 25.5], [-0.75, 14.65, 2.8], [-2.25, 12.25, 3.64], [-0.76, 9.79, 4.55], [-2.25, 14.67, 5.4], [-0.76, 12.25, 6.21], [-2.26, 9.78, 7.13], [-0.75, 7.34, 7.99], [-2.26, 12.22, 8.82], [-0.76, 9.82, 9.63], [-2.31, 7.31, 10.55], [-0.76, 12.18, 11.46], [-2.36, 9.86, 12.19], [-0.73, 14.38, 13.4], [-2.23, 9.74, 14.57], [-0.72, 12.13, 15.29], [-2.24, 7.32, 16.19], [-0.73, 9.73, 17.04], [-2.23, 12.19, 17.93], [-0.74, 7.31, 18.79], [-2.23, 9.75, 19.62], [-0.74, 12.21, 20.52], [-2.24, 14.65, 21.36], [-0.74, 9.77, 22.21], [-2.24, 12.24, 23.11], [-0.74, 14.64, 23.96], [2.24, 7.32, 2.8], [0.74, 4.92, 3.65], [2.24, 2.46, 4.55], [0.74, 7.34, 5.4], [2.23, 4.91, 6.25], [0.74, 2.45, 7.14], [2.24, 0.02, 7.97], [0.73, 4.89, 8.85], [2.23, 2.44, 9.73], [0.73, 0.02, 10.58], [2.28, 4.85, 11.45], [0.72, 2.46, 12.17], [2.34, 7.17, 13.57], [0.76, 2.42, 14.58], [2.27, 4.81, 15.27], [0.77, -0.01, 16.18], [2.26, 2.4, 17.03], [0.76, 4.86, 17.93], [2.26, -0.02, 18.79], [0.76, 2.42, 19.62], [2.26, 4.88, 20.52], [0.76, 7.32, 21.36], [2.25, 2.44, 22.21], [0.75, 4.9, 23.11], [2.25, 7.31, 23.96], [2.24, 14.65, 2.8], [0.74, 12.25, 3.64], [2.24, 9.79, 4.55], [0.74, 14.67, 5.4], [2.23, 12.24, 6.22], [0.74, 9.78, 7.12], [2.22, 7.34, 7.99], [0.73, 12.21, 8.8], [2.22, 9.8, 9.65], [0.76, 7.3, 10.54], [2.25, 12.21, 11.47], [0.76, 9.92, 12.2], [2.28, 14.4, 13.39], [0.76, 9.74, 14.59], [2.26, 12.13, 15.28], [0.77, 7.31, 16.18], [2.26, 9.74, 17.05], [0.76, 12.19, 17.93], [2.26, 7.31, 18.79], [0.76, 9.75, 19.63], [2.25, 12.21, 20.52], [0.76, 14.65, 21.36], [2.25, 9.77, 22.21], [0.75, 12.23, 23.11], [2.25, 14.64, 23.96], [5.23, 14.65, 2.8], [3.74, 12.25, 3.64], [5.23, 9.79, 4.55], [3.73, 14.67, 5.4], [5.23, 12.24, 6.25], [3.72, 9.78, 7.13], [5.21, 7.35, 7.97], [3.72, 12.22, 8.82], [5.21, 9.76, 9.73], [3.74, 7.33, 10.58], [5.1, 12.13, 11.38], [3.74, 9.79, 12.19], [5.3, 14.34, 13.52], [3.77, 9.76, 14.6], [5.26, 12.14, 15.29], [3.77, 7.32, 16.2], [5.26, 9.74, 17.04], [3.76, 12.19, 17.94], [5.25, 7.31, 18.79], [3.75, 9.75, 19.63], [5.25, 12.22, 20.52], [3.75, 14.65, 21.36], [5.24, 9.77, 22.21], [3.74, 12.24, 23.11], [5.24, 14.64, 23.96], [-0.75, 11.0, 2.78], [-2.25, 8.57, 3.7], [-0.76, 13.46, 4.49], [-2.26, 11.01, 5.4], [-0.76, 8.56, 6.26], [-2.25, 13.45, 7.1], [-0.77, 11.03, 7.93], [-2.22, 8.54, 8.92], [-0.76, 13.42, 9.65], [-2.19, 10.92, 10.61], [-2.24, 13.41, 12.11], [-0.78, 10.69, 13.33], [-2.21, 13.38, 14.66], [-0.74, 8.5, 15.26], [-2.22, 10.96, 16.17], [-0.74, 13.41, 17.09], [-2.24, 8.51, 17.88], [-0.74, 10.97, 18.79], [-2.23, 13.41, 19.64], [-0.74, 8.55, 20.5], [-2.24, 10.99, 21.35], [-0.74, 13.45, 22.27], [-2.24, 8.55, 23.06], [-0.74, 11.0, 23.97], [2.24, 3.68, 2.79], [0.74, 1.24, 3.7], [2.23, 6.14, 4.49], [0.74, 3.68, 5.41], [2.24, 1.25, 6.27], [0.74, 6.11, 7.15], [2.23, 3.68, 7.98], [0.73, 1.18, 8.88], [2.23, 6.11, 9.72], [0.72, 3.68, 10.6], [2.29, 1.27, 11.52], [2.23, 3.49, 13.4], [0.74, 6.11, 14.58], [2.26, 1.17, 15.18], [0.77, 3.64, 16.16], [2.25, 6.08, 17.08], [0.77, 1.18, 17.87], [2.26, 3.65, 18.8], [0.76, 6.08, 19.64], [2.26, 1.22, 20.5], [0.76, 3.66, 21.35], [2.25, 6.12, 22.27], [0.75, 1.22, 23.06], [2.25, 3.67, 23.98], [2.24, 11.0, 2.78], [0.74, 8.57, 3.69], [2.25, 13.47, 4.49], [0.74, 11.0, 5.4], [2.23, 8.57, 6.26], [0.73, 13.45, 7.1], [2.23, 11.02, 7.94], [0.72, 8.61, 8.91], [2.21, 13.42, 9.64], [0.72, 10.95, 10.57], [1.42, 8.17, 12.14], [0.74, 13.42, 12.11], [2.28, 10.79, 13.38], [0.76, 13.38, 14.63], [2.3, 8.51, 15.25], [0.76, 10.96, 16.16], [2.26, 13.42, 17.08], [0.76, 8.52, 17.89], [2.26, 10.98, 18.79], [0.76, 13.41, 19.65], [2.26, 8.55, 20.5], [0.76, 10.98, 21.34], [2.25, 13.45, 22.27], [0.75, 8.55, 23.06], [2.25, 11.0, 23.98], [5.24, 11.01, 2.78], [3.74, 8.56, 3.7], [5.24, 13.47, 4.5], [3.74, 11.01, 5.39], [5.22, 8.58, 6.27], [3.72, 13.44, 7.1], [5.22, 11.0, 7.98], [3.69, 8.52, 8.91], [5.22, 13.46, 9.69], [3.64, 10.93, 10.62], [5.16, 8.59, 11.52], [3.79, 13.48, 12.11], [5.22, 10.76, 13.42], [3.77, 13.38, 14.65], [5.26, 8.51, 15.22], [3.75, 10.97, 16.18], [5.26, 13.4, 17.08], [3.76, 8.51, 17.89], [5.25, 10.98, 18.8], [3.75, 13.41, 19.65], [5.25, 8.55, 20.5], [3.75, 10.99, 21.35], [5.24, 13.45, 22.27], [3.74, 8.55, 23.06], [5.24, 11.0, 23.98], [0.6, 5.73, 12.14]]}, "run_times": ["search for forms and paths on the learned potential PET-MAD, 2 runs (239 atoms): 73 to 13,052 s each on 16 vCPUs (AMD EPYC, AMD EPYC 9755).", "r²SCAN relaxations of forms, paths and saddles in the DFT code, 55 runs (239 atoms): 250 to 9,001 s each on 16 vCPUs (AMD EPYC, AMD EPYC 9755, Intel Xeon, Intel Xeon 6975P-C, Intel Xeon Platinum 8259CL).", "search for forms and paths on the learned potential PET-MAD, 24 runs (127 to 239 atoms): 2 to 5,098 s each on 8 vCPUs (AMD EPYC, AMD EPYC 9755, Intel Xeon).", "r²SCAN relaxations of forms, paths and saddles in the DFT code, 30 runs (239 atoms): 14 to 129 s each on one H100.", "force constants on the learned potential PET-MAD, from which DFT's optimiser starts, 18 runs (239 atoms): 57 to 140 s each on 8 vCPUs (AMD EPYC, AMD EPYC 9755).", "r²SCAN single point, with a search for lower electronic states, in the DFT code, 15 runs (127 to 432 atoms): 41 to 154 s each on one H100.", "PBEsol stresses of the perfect crystal, for its lattice, in the DFT code (2 atoms): 5 s on 16 vCPUs (AMD EPYC).", "PBEsol single point, with a search for lower electronic states, in the DFT code, 4 runs (239 atoms): 38 to 42 s each on one H100.", "RPBE stresses of the perfect crystal, for its lattice, in the DFT code (2 atoms): 5 s on 16 vCPUs (AMD EPYC).", "RPBE single point, with a search for lower electronic states, in the DFT code, 5 runs (127 to 239 atoms): 26 to 56 s each on one H100.", "r²SCAN single point, with a search for lower electronic states, in the DFT code, in which at least one calculation stopped for want of memory (240 atoms): 1,612 s on 16 vCPUs (AMD EPYC).", "r²SCAN single point, with a search for lower electronic states, in the DFT code, 6 runs (127 to 240 atoms): 30 to 59 s each on one H200.", "PBEsol single point, with a search for lower electronic states, in the DFT code, 2 runs (128 to 240 atoms): 151 to 1,224 s each on 16 vCPUs (AMD EPYC).", "RPBE single point, with a search for lower electronic states, in the DFT code, 2 runs (128 to 240 atoms): 141 to 1,173 s each on 16 vCPUs (AMD EPYC).", "r²SCAN relaxations of forms, paths and saddles in the DFT code, 4 runs (127 atoms): 326 to 825 s each on 8 vCPUs (AMD EPYC).", "PBEsol single point, with a search for lower electronic states, in the DFT code, 3 runs (127 atoms): 23 to 25 s each on one H200.", "RPBE single point, with a search for lower electronic states, in the DFT code, 2 runs (127 atoms): 23 to 25 s each on one H200.", "r²SCAN single point, with a search for lower electronic states, in the DFT code (128 atoms): 316 s on 16 vCPUs (AMD EPYC).", "r²SCAN relaxation (127 atoms): 120 s on 8 vCPUs (AMD EPYC).", "r²SCAN relaxation (431 atoms): 25 s on one H100."]}